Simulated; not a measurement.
{"formula": "RuBr2F6", "space_group": "P-1", "property": "Bader charges", "method": {"name": "r²SCAN+rVV10, with Bader's analysis of the density", "program": "our DFT code", "known_error": "In our tests on over 100 crystals, our DFT code's and VASP's mean charges of an element differed by 0.01 e in the median, and by about 0.3 e at most, in perchlorates, where our DFT code's match a calculation with all the electrons."}, "notes": ["Sites are numbered by element in the order of the structure's list, and are given only where an element's atoms differ by 0.05 e or more.", "A Bader charge is not an oxidation state: in a salt it's usually smaller, and in an alloy it also counts how the atoms share the space.", "Our own script averages the atoms' charges, and gives any maximum of the density on a bond between two like atoms of a non-metal or metalloid to those atoms.", "The remaining notes are on the crystal's structure and ground state.", "Without a U, the gap in r²SCAN+rVV10 of a compound with moments on an open d shell can be several times too narrow.", "r²SCAN+rVV10 can choose the wrong magnetic order, or give one to a crystal that really has none."], "caution": "The crystal's structure or ground state is in some doubt; see the notes after the results.", "structure": {"cell": {"a": 5.324, "b": 7.451, "c": 7.787, "alpha": 77.94, "beta": 78.95, "gamma": 83.87}, "sites": [["Ru", "2i", 0.0769, 0.1987, 0.1824], ["Br", "2i", 0.4273, 0.5922, 0.2767], ["Br", "2i", 0.3916, 0.264, 0.5591], ["F", "2i", 0.0499, 0.6766, 0.018], ["F", "2i", 0.0609, 0.62, 0.6843], ["F", "2i", 0.2159, 0.0762, 0.3856], ["F", "2i", 0.2218, 0.9238, 0.7363], ["F", "2i", 0.2328, 0.0143, 0.0651], ["F", "2i", 0.3741, 0.3304, 0.1092]], "relaxed_in": "r²SCAN+rVV10", "starting_structure": "a guess, made by putting other elements into another crystal's structure, and relaxing or resizing it with learned potentials"}, "values": {"mean_charges_e": {"Ru": 2.53, "Br": 0.43, "F": -0.56}, "charges_of_unlike_sites_e": {"F1": -0.54, "F2": -0.6, "F3": -0.58, "F4": -0.55, "F5": -0.53, "F6": -0.58}, "mean_basin_volumes_Å3": {"Ru": 9.3, "Br": 26.1, "F": 14.3}}, "ground_state": {"method": "r²SCAN+rVV10", "program": "our DFT code", "energy_above_hull_meV_per_atom": 0, "magnetic_order": "antiferromagnetic"}, "notes_on_the_results": {"notes": ["The remaining notes are on the crystal's structure and ground state.", "The ground state leaves out spin–orbit coupling, which is strong on Ru, and can change or remove the moments, and with them the order and any gap."]}, "run_times": {"this_property": ["Our DFT code, r²SCAN+rVV10 single point with Bader charges (18 atoms, 144 k-points, spin-polarised): 98 s on 16 vCPUs (Intel Xeon)."]}}